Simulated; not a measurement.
{"subject": "Diffusion of Cl along the Σ3 (111)[1-10] symmetric tilt boundary of Cu (fcc)", "series": ["Solutes and the host's own atoms diffusing along the Σ3 (111)[1-10] symmetric tilt boundary of Cu (fcc), in which the moving element changes", "Diffusion of Cl along grain boundaries of Cu (fcc), in which the boundary changes", "Diffusion of Cl along the Σ3 (111)[1-10] symmetric tilt boundary of metals, in which the host changes"], "method": "Plane-wave PAW r²SCAN, at a cutoff of 450 eV, with no spin–orbit coupling, zero-point energy, tunnelling or entropy. The periodic cell has 144 sites and one defect, 8.8 Å from its images. Its size is fixed, as are the atoms at its second boundary, 12.4 Å away. The perfect crystal's cell has 108 sites, and meshes that are about as dense. A learned potential proposed the defect's forms and the hops between them, some of several atoms at once, within about 4.5 Å of the boundary. An optimiser of ours then relaxed on r²SCAN's forces the forms that might be lowest, and the forms and saddles of the lowest routes, aiming at 0.03 eV/Å, on 6 k-points and with a Gaussian smearing of 0.25 eV. Those runs had no spin. It passed by those of the host's hops that the potential, corrected by the case's DFT results, put about 0.3 eV or more under their route's top. Hops in which atoms pass from site to site in a ring round the cell were left out. Each relaxed hop was traced from end to end, in steps that move no atom by more than about 1 Å, so a short one may have no points but its ends and its top. No frequencies were calculated. Each energy is a single point on 35 k-points, with a search for lower electronic states, extrapolated from a smearing of 0.15 eV. There the program solves a few k-points and interpolates to the rest, and the search's trials take a coarser mesh. The other methods are such single points on r²SCAN's deciding structures, on 35 k-points, scaled to their own volume of Cu: PBEsol (390 eV, lengths × 0.9964) and RPBE (390 eV, lengths × 1.0269). Lengths, charges and moments are r²SCAN's. A route is a chain of hops that carries Cl on without end, at least partly along the named direction, and its migration barrier is its highest point over that defect's lowest form. A guest and its vacancy or extra atom travel together, within about half the cell's width, so routes on which they part are left out. Each activation energy counts from the lowest state in its own cell, so where the boundary binds the mover it can have a higher one than the crystal and still carry more. An activation energy adds the cost of forming that defect from the lowest state of Cl in the same cell, with the host's atoms taken from or given to the perfect crystal.", "known_errors": "In random cases without a gap, a second search, twice as hard and on another potential, changed the easiest direction's value by 0.03 eV on average (2% of the mean value), and by over 0.1 eV in 4 of 32, and the other direction's by 0.02 eV on average (1% of the mean value), and by over 0.1 eV in 3 of 32. In tests, mostly of metals' grain boundaries, a new search in a cell of about twice the area changed the easiest direction's value by 0.15 eV on average (8% of the mean value), and by over 0.1 eV in 7 of 12, and the other direction's by 0.13 eV on average (6% of the mean value), and by over 0.1 eV in 3 of 11. One ordered boundary or interface at 0 K isn't a real one, which is more disordered and has many routes.", "lab_check": "This sort missed its lab check, of activation energies in metals. Differences between guests in one metal were off by 0.41 eV, or 148% of their measured size. Differences between metals' self-diffusion were off by 0.50 eV, or 54% of their measured size. Most guests' measurements are of the triple product, which includes segregation, and were compared with the route's top over the guest in the perfect crystal. The median of three of our higher-energy boundaries stood for a polycrystal. Each was taken in its easiest direction, though a real polycrystal needs the harder ones too.", "clean_boundary": {"method": "r²SCAN", "crystal": "fcc", "sigma": 3, "disorientation_deg": 60.0, "energy_J_m2": 0.024, "excess_volume_A": -0.0, "work_of_separation_J_m2": 3.15, "roomiest_hole_radius_A": 1.79, "roomiest_hole_radius_in_the_bulk_A": 1.79, "repeat_in_coincidence_cells": 1, "found_by": "A search of 3,379 trials on interatomic potentials, ranked by the learned PET-MAD, varied the grains' slide, the boundary's number of atoms and its repeat, at the crystal's composition. r²SCAN relaxed the lowest candidates, and this is the lowest of those that ended soundly, or the simplest that ties with it."}, "in_the_perfect_crystal": [{"defect": "Cl on a site", "searched": {"PET-MAD": {"starts": 5, "forms": 1}, "r²SCAN": {"forms": 1}}, "forms": [{"form": "A", "Cl": {"neighbours_A": {"Cu": [2.6, 2.6, 2.6, 2.61, 2.61, 2.61, 2.61, 2.62, 2.62, 2.62, 2.62, 2.62]}, "next_atom_beyond_those_A": 3.58, "Voronoi_volume_A3": 12.6, "from_the_nearest_Cu_site_A": 0.01, "Bader_charge_e": -0.61}, "over_the_lowest_form_eV": {"r²SCAN": 0.0}}], "lowest_form_over_the_lowest_state_of_Cl_here_eV": {"r²SCAN": 0.0, "PBEsol": 0.0, "RPBE": 0.0}}, {"defect": "Cl in place of Cu, with one Cu vacancy", "searched": {"PET-MAD": {"starts": 20, "forms": 5, "paths": 17}, "r²SCAN": {"forms": 2, "paths": 1, "further_tops_looked_at": 3}}, "forms": [{"form": "A", "Cl": {"neighbours_A": {"Cu": [2.33, 2.33, 2.33, 2.33]}, "next_atom_beyond_those_A": 2.82, "Voronoi_volume_A3": 15.1, "from_the_nearest_Cu_site_A": 1.17, "Bader_charge_e": -0.59}, "emptiest_Cu_site_before_it_was_emptied": {"neighbours_A": {"Cu": [2.53, 2.53, 2.53, 2.53, 2.53, 2.53, 2.53, 2.53, 2.53, 2.53, 2.53, 2.53]}, "next_atom_beyond_those_A": 3.58, "Voronoi_volume_A3": 11.4}, "nearest_atom_to_that_site_now_A": 1.36, "Cl_to_that_A": 1.36, "over_the_lowest_form_eV": {"r²SCAN": 0.0}}, {"form": "B", "Cl": {"neighbours_A": {"Cu": [2.58, 2.58, 2.59, 2.59, 2.6, 2.6, 2.61, 2.62, 2.63, 2.63, 2.67, 2.68]}, "next_atom_beyond_those_A": 3.56, "Voronoi_volume_A3": 12.6, "from_the_nearest_Cu_site_A": 0.04, "Bader_charge_e": -0.61}, "emptiest_Cu_site_before_it_was_emptied": {"neighbours_A": {"Cu": [2.53, 2.53, 2.53, 2.53, 2.53, 2.53, 2.53, 2.53, 2.53, 2.53, 2.53, 2.53]}, "next_atom_beyond_those_A": 3.58, "Voronoi_volume_A3": 11.4}, "nearest_atom_to_that_site_now_A": 2.43, "Cl_to_that_A": 4.42, "over_the_lowest_form_eV": {"r²SCAN": 0.86}}], "lowest_form_over_the_lowest_state_of_Cl_here_eV": {"r²SCAN": 0.28, "PBEsol": 0.47, "RPBE": 0.24}, "main_hops": [{"hop": 1, "between_forms": ["A", "B"], "atoms_that_move_A": [["Cu", 2.44], ["Cl", 1.21]], "Cl_at_the_top": {"neighbours_A": {"Cu": [2.37, 2.4, 2.42, 2.52, 2.59, 2.71, 2.75, 2.82, 2.86, 2.86, 2.94]}, "next_atom_beyond_those_A": 3.04, "Voronoi_volume_A3": 13.3, "Bader_charge_e": -0.6}, "top_over_its_two_ends_eV": {"r²SCAN": [1.16, 0.3]}, "top_over_the_lowest_form_eV": {"r²SCAN": 1.16}}], "lowest_route_in_any_direction": {"hops_in_a_repeat": 7, "repeat_A": 2.53, "highest_hop": 1, "migration_barrier_eV": {"r²SCAN": 1.16, "PBEsol": 1.12, "RPBE": 1.01}}}, {"defect": "Cl as an interstitial, or on a site beside an interstitial Cu atom", "not_calculated": "The learned potential put this defect's forms, and any routes that it found, over 1 eV above another's."}], "at_the_boundary": [{"defect": "Cl on a site", "searched": {"PET-MAD": {"starts": 15, "forms": 3}, "r²SCAN": {"forms": 3}}, "forms": [{"form": "A", "Cl": {"height_A": 2.02, "neighbours_A": {"Cu": [2.59, 2.59, 2.59, 2.6, 2.6, 2.6, 2.6, 2.61, 2.61, 2.64, 2.65, 2.65]}, "next_atom_beyond_those_A": 3.57, "Voronoi_volume_A3": 12.6, "from_the_nearest_Cu_site_A": 0.05, "Bader_charge_e": -0.6}, "over_the_lowest_form_eV": {"r²SCAN": 0.0}}, {"form": "B", "Cl": {"height_A": 0.02, "neighbours_A": {"Cu": [2.58, 2.59, 2.6, 2.6, 2.61, 2.61, 2.61, 2.62, 2.62, 2.63, 2.63, 2.64]}, "next_atom_beyond_those_A": 3.56, "Voronoi_volume_A3": 12.6, "from_the_nearest_Cu_site_A": 0.03, "Bader_charge_e": -0.6}, "over_the_lowest_form_eV": {"r²SCAN": 0.01}}, {"form": "C", "Cl": {"height_A": 4.11, "neighbours_A": {"Cu": [2.59, 2.59, 2.6, 2.6, 2.61, 2.61, 2.61, 2.62, 2.62, 2.62, 2.62, 2.63]}, "next_atom_beyond_those_A": 3.58, "Voronoi_volume_A3": 12.6, "from_the_nearest_Cu_site_A": 0.02, "Bader_charge_e": -0.6}, "over_the_lowest_form_eV": {"r²SCAN": 0.08}}], "lowest_form_over_the_lowest_state_of_Cl_here_eV": {"r²SCAN": 0.0, "PBEsol": 0.0, "RPBE": 0.0}}, {"defect": "Cl in place of Cu, with one Cu vacancy", "searched": {"PET-MAD": {"starts": 59, "forms": 26, "paths": 135}, "r²SCAN": {"forms": 7, "paths": 2, "further_tops_looked_at": 5}}, "forms": [{"form": "A", "Cl": {"height_A": 0.0, "neighbours_A": {"Cu": [2.28, 2.33, 2.33, 2.36]}, "next_atom_beyond_those_A": 2.85, "Voronoi_volume_A3": 15.1, "from_the_nearest_Cu_site_A": 1.25, "Bader_charge_e": -0.59}, "emptiest_Cu_site_before_it_was_emptied": {"height_A": 0.0, "neighbours_A": {"Cu": [2.53, 2.53, 2.53, 2.53, 2.53, 2.53, 2.53, 2.53, 2.53, 2.53, 2.53, 2.53]}, "next_atom_beyond_those_A": 3.58, "Voronoi_volume_A3": 11.4}, "nearest_atom_to_that_site_now_A": 1.28, "Cl_to_that_A": 1.28, "over_the_lowest_form_eV": {"r²SCAN": 0.0}}, {"form": "B", "Cl": {"height_A": 0.89, "neighbours_A": {"Cu": [2.33, 2.33, 2.34, 2.34]}, "next_atom_beyond_those_A": 2.79, "Voronoi_volume_A3": 15.0, "from_the_nearest_Cu_site_A": 1.08, "Bader_charge_e": -0.59}, "emptiest_Cu_site_before_it_was_emptied": {"height_A": 2.07, "neighbours_A": {"Cu": [2.53, 2.53, 2.53, 2.53, 2.53, 2.53, 2.53, 2.53, 2.53, 2.53, 2.53, 2.53]}, "next_atom_beyond_those_A": 3.57, "Voronoi_volume_A3": 11.4}, "nearest_atom_to_that_site_now_A": 1.45, "Cl_to_that_A": 1.45, "over_the_lowest_form_eV": {"r²SCAN": 0.01}}, {"form": "C", "Cl": {"height_A": 2.04, "neighbours_A": {"Cu": [2.32, 2.32, 2.32, 2.35]}, "next_atom_beyond_those_A": 2.81, "Voronoi_volume_A3": 15.1, "from_the_nearest_Cu_site_A": 1.14, "Bader_charge_e": -0.59}, "emptiest_Cu_site_before_it_was_emptied": {"height_A": 2.07, "neighbours_A": {"Cu": [2.53, 2.53, 2.53, 2.53, 2.53, 2.53, 2.53, 2.53, 2.53, 2.53, 2.53, 2.53]}, "next_atom_beyond_those_A": 3.57, "Voronoi_volume_A3": 11.4}, "nearest_atom_to_that_site_now_A": 1.38, "Cl_to_that_A": 1.38, "over_the_lowest_form_eV": {"r²SCAN": 0.02}}, {"form": "D", "Cl": {"height_A": 0.01, "neighbours_A": {"Cu": [2.58, 2.58, 2.6, 2.61, 2.61, 2.61, 2.61, 2.62, 2.62, 2.63, 2.63, 2.65]}, "next_atom_beyond_those_A": 3.56, "Voronoi_volume_A3": 12.6, "from_the_nearest_Cu_site_A": 0.04, "Bader_charge_e": -0.6}, "emptiest_Cu_site_before_it_was_emptied": {"height_A": 0.0, "neighbours_A": {"Cu": [2.53, 2.53, 2.53, 2.53, 2.53, 2.53, 2.53, 2.53, 2.53, 2.53, 2.53, 2.53]}, "next_atom_beyond_those_A": 3.58, "Voronoi_volume_A3": 11.4}, "nearest_atom_to_that_site_now_A": 2.41, "Cl_to_that_A": 4.35, "over_the_lowest_form_eV": {"r²SCAN": 0.92}}], "lowest_form_over_the_lowest_state_of_Cl_here_eV": {"r²SCAN": 0.26, "PBEsol": 0.46, "RPBE": 0.21}, "main_hops": [{"hop": 1, "between_forms": ["A", "A"], "atoms_that_move_A": [["Cu", 2.75], ["Cl", 1.34]], "Cl_at_the_top": {"height_A": 0.0, "neighbours_A": {"Cu": [2.21, 2.52, 2.53, 2.59, 2.69, 2.7, 2.71, 2.74, 2.75, 2.75, 2.8]}, "next_atom_beyond_those_A": 3.44, "Voronoi_volume_A3": 13.4, "Bader_charge_e": -0.59}, "top_over_its_two_ends_eV": {"r²SCAN": [1.04, 1.04]}, "top_over_the_lowest_form_eV": {"r²SCAN": 1.04}}, {"hop": 2, "between_forms": ["A", "D"], "atoms_that_move_A": [["Cu", 2.45], ["Cl", 1.23]], "Cl_at_the_top": {"height_A": 0.0, "neighbours_A": {"Cu": [2.39, 2.39, 2.39, 2.39, 2.6, 2.69, 2.69, 2.82, 2.98, 2.98]}, "next_atom_beyond_those_A": 3.01, "Voronoi_volume_A3": 13.3, "Bader_charge_e": -0.6}, "top_over_its_two_ends_eV": {"r²SCAN": [1.1, 0.18]}, "top_over_the_lowest_form_eV": {"r²SCAN": 1.1}}], "lowest_route_along_[1-10]": {"hops_in_a_repeat": 3, "repeat_A": {"[1-10]": 1.27, "[11-2]": 2.19}, "highest_hop": 2, "migration_barrier_eV": {"r²SCAN": 1.1, "PBEsol": 1.07, "RPBE": 0.97}}, "lowest_route_along_[11-2]": {"hops_in_a_repeat": 3, "repeat_A": {"[1-10]": 1.27, "[11-2]": 2.19}, "highest_hop": 2, "migration_barrier_eV": {"r²SCAN": 1.1, "PBEsol": 1.07, "RPBE": 0.97}}}, {"defect": "Cl as an interstitial, or on a site beside an interstitial Cu atom", "not_calculated": "The learned potential put this defect's forms, and any routes that it found, over 1 eV above another's."}], "result": {"in the perfect crystal": {"carried_in_r²SCAN_by": "Cl in place of Cu, with one Cu vacancy", "activation_energy_eV": {"r²SCAN": 1.44, "PBEsol": 1.6, "RPBE": 1.24}}, "along [1-10]": {"carried_in_r²SCAN_by": "Cl in place of Cu, with one Cu vacancy", "activation_energy_eV": {"r²SCAN": 1.36, "PBEsol": 1.53, "RPBE": 1.17}}, "along [11-2]": {"carried_in_r²SCAN_by": "Cl in place of Cu, with one Cu vacancy", "activation_energy_eV": {"r²SCAN": 1.36, "PBEsol": 1.53, "RPBE": 1.17}}, "segregation_energy_eV_negative_if_bound": {"r²SCAN": 0.01, "PBEsol": 0.0, "RPBE": 0.01}, "easiest_top_over_the_lowest_state_in_the_perfect_crystal_eV": {"r²SCAN": 1.37, "PBEsol": 1.53, "RPBE": 1.18}, "easiest_direction_less_the_perfect_crystal_eV": {"r²SCAN": -0.08, "PBEsol": -0.07, "RPBE": -0.07}, "with_the_segregation_energy_counted": {"about": "That difference plus the segregation energy is the change in the activation energy of the flux of Cl, while it's dilute and in equilibrium with the perfect crystal. A strongly bound one soon fills its sites, and then gains less."}, "log10_rates": {"about": "The common logarithm of (kT/h) exp(−E/kT), per second, with that activation energy as E. The prefactor is assumed, and entropies and correlation are left out, so it may be off by a few powers of ten.", "at_100_C": {"easiest direction": {"r²SCAN": -5.5, "PBEsol": -7.8, "RPBE": -2.9, "spread": 4.9}, "perfect crystal": {"r²SCAN": -6.6, "PBEsol": -8.7, "RPBE": -3.9, "spread": 4.8}}, "at_400_C": {"easiest direction": {"r²SCAN": 3.0, "PBEsol": 1.7, "RPBE": 4.4, "spread": 2.7}, "perfect crystal": {"r²SCAN": 2.4, "PBEsol": 1.2, "RPBE": 3.9, "spread": 2.7}}}}, "structures": {"of": "Cl in place of Cu, with one Cu vacancy, at the boundary, relaxed in r²SCAN", "cell_A": [[7.5851, -4.3793, 0.0], [7.5851, 4.3793, 0.0], [0.0, 0.0, 24.7719]], "boundary_at_z_A": 12.39, "symbols": "Cu Cu Cu Cu Cu Cu Cu Cu Cu Cu Cu Cu Cu Cu Cu Cu Cu Cu Cu Cu Cu Cu Cu Cu Cu Cu Cu Cu Cu Cu Cu Cu Cu Cu Cu Cu Cu Cu Cu Cu Cu Cu Cu Cu Cu Cu Cu Cu Cu Cu Cu Cu Cu Cu Cu Cu Cu Cu Cu Cu Cu Cu Cu Cu Cu Cu Cu Cu Cu Cu Cu Cu Cu Cu Cu Cu Cu Cu Cu Cu Cu Cu Cu Cu Cu Cu Cu Cu Cu Cu Cu Cu Cu Cu Cu Cu Cu Cu Cu Cu Cu Cu Cu Cu Cu Cu Cu Cu Cu Cu Cu Cu Cu Cu Cu Cu Cu Cu Cu Cu Cu Cu Cu Cu Cu Cu Cu Cu Cu Cu Cu Cu Cu Cu Cu Cu Cu Cu Cu Cu Cu Cu Cl", "lowest_form_A": [[1.26, 0.0, 0.0], [3.79, -0.0, 0.0], [5.06, 2.19, 0.0], [5.06, -2.19, 0.0], [6.32, -0.0, 0.0], [7.58, 2.19, 0.0], [7.58, -2.19, 0.0], [8.85, 0.0, 0.0], [10.11, 2.19, 0.0], [10.11, -2.19, 0.0], [11.38, -0.0, 0.0], [13.91, -0.0, 0.0], [1.26, 1.46, 2.06], [2.53, 0.73, 4.12], [1.26, 0.0, 6.18], [1.25, 1.47, 8.23], [2.52, 0.77, 10.2], [2.52, 0.77, 14.57], [1.25, 1.47, 16.54], [1.26, 0.0, 18.59], [2.53, 0.73, 20.65], [1.26, 1.46, 22.71], [3.79, 1.46, 2.06], [5.05, 0.73, 4.12], [3.79, 0.0, 6.18], [3.8, 1.47, 8.23], [5.06, 0.74, 10.31], [5.06, 0.74, 14.46], [3.8, 1.47, 16.54], [3.79, 0.0, 18.59], [5.05, 0.73, 20.65], [3.79, 1.46, 22.71], [5.06, 3.65, 2.07], [6.32, 2.92, 4.13], [5.05, 2.19, 6.18], [5.06, 3.66, 8.25], [6.32, 2.94, 10.33], [5.06, 2.21, 12.39], [6.32, 2.93, 14.45], [5.06, 3.66, 16.52], [5.05, 2.19, 18.59], [6.32, 2.92, 20.65], [5.06, 3.65, 22.71], [5.06, -0.73, 2.06], [6.32, -1.46, 4.13], [5.05, -2.18, 6.19], [5.05, -0.72, 8.25], [6.31, -1.44, 10.32], [5.06, -2.2, 12.39], [6.31, -1.44, 14.45], [5.05, -0.72, 16.52], [5.05, -2.18, 18.58], [6.32, -1.46, 20.65], [5.06, -0.73, 22.71], [6.32, 1.46, 2.06], [7.58, 0.73, 4.13], [6.31, 0.0, 6.19], [6.32, 1.47, 8.24], [7.57, 0.74, 10.32], [6.25, 0.0, 12.39], [7.57, 0.74, 14.45], [6.32, 1.47, 16.53], [6.31, 0.0, 18.58], [7.58, 0.73, 20.64], [6.32, 1.46, 22.71], [7.58, 3.65, 2.06], [8.85, 2.92, 4.12], [7.58, 2.19, 6.19], [7.58, 3.66, 8.25], [8.82, 2.9, 10.29], [7.56, 2.17, 12.39], [8.82, 2.9, 14.49], [7.58, 3.66, 16.52], [7.58, 2.19, 18.58], [8.85, 2.92, 20.65], [7.58, 3.65, 22.71], [7.58, -0.73, 2.07], [8.85, -1.46, 4.12], [7.58, -2.19, 6.18], [7.57, -0.72, 8.25], [8.82, -1.46, 10.31], [7.56, -2.17, 12.39], [8.82, -1.46, 14.47], [7.57, -0.72, 16.52], [7.58, -2.19, 18.59], [8.85, -1.46, 20.65], [7.58, -0.73, 22.71], [8.85, 1.46, 2.06], [10.11, 0.73, 4.12], [8.84, -0.0, 6.18], [8.84, 1.45, 8.24], [10.1, 0.72, 10.3], [8.8, -0.0, 12.39], [10.11, 0.72, 14.47], [8.84, 1.45, 16.53], [8.84, -0.0, 18.59], [10.11, 0.73, 20.65], [8.85, 1.46, 22.71], [10.11, 3.65, 2.06], [11.37, 2.92, 4.12], [10.11, 2.19, 6.18], [10.11, 3.64, 8.24], [11.39, 2.9, 10.29], [10.1, 2.05, 12.39], [11.39, 2.9, 14.49], [10.11, 3.64, 16.53], [10.11, 2.19, 18.59], [11.37, 2.92, 20.65], [10.11, 3.65, 22.71], [10.11, -0.73, 2.06], [11.38, -1.46, 4.12], [10.11, -2.19, 6.18], [10.11, -0.74, 8.24], [11.38, -1.46, 10.31], [10.1, -2.06, 12.39], [11.38, -1.46, 14.47], [10.11, -0.74, 16.53], [10.11, -2.19, 18.59], [11.37, -1.46, 20.65], [10.11, -0.73, 22.71], [11.38, 1.46, 2.06], [12.64, 0.73, 4.13], [11.38, -0.0, 6.18], [11.37, 1.45, 8.24], [12.64, 0.74, 10.32], [11.4, -0.0, 12.39], [12.64, 0.74, 14.46], [11.37, 1.45, 16.53], [11.37, 0.0, 18.59], [12.64, 0.73, 20.64], [11.38, 1.46, 22.71], [13.9, 1.46, 2.06], [15.17, 0.73, 4.12], [13.91, 0.0, 6.19], [13.9, 1.47, 8.24], [15.15, 0.74, 10.31], [13.95, 0.01, 12.39], [15.15, 0.74, 14.46], [13.9, 1.47, 16.53], [13.91, 0.0, 18.59], [15.17, 0.73, 20.65], [13.9, 1.46, 22.71], [2.52, -0.05, 12.38]], "top_of_the_easiest_route_A": [[1.26, 0.0, 0.0], [3.79, 0.0, 0.0], [5.06, 2.19, 0.0], [5.06, -2.19, 0.0], [6.32, 0.0, 0.0], [7.58, 2.19, 0.0], [7.58, -2.19, 0.0], [8.85, 0.0, 0.0], [10.11, 2.19, 0.0], [10.11, -2.19, 0.0], [11.38, 0.0, 0.0], [13.91, 0.0, 0.0], [1.26, 1.46, 2.06], [2.53, 0.73, 4.12], [1.26, 0.0, 6.17], [1.25, 1.47, 8.24], [2.55, 0.76, 10.21], [2.55, 0.76, 14.56], [1.25, 1.46, 16.54], [1.26, 0.0, 18.6], [2.53, 0.73, 20.66], [1.26, 1.46, 22.71], [3.79, 1.46, 2.06], [5.06, 0.74, 4.12], [3.79, 0.01, 6.17], [3.8, 1.47, 8.24], [5.06, 0.72, 10.34], [5.06, 0.72, 14.43], [3.8, 1.47, 16.54], [3.79, 0.01, 18.6], [5.06, 0.74, 20.65], [3.79, 1.46, 22.71], [5.06, 3.65, 2.07], [6.32, 2.92, 4.13], [5.05, 2.2, 6.19], [5.05, 3.66, 8.25], [6.32, 2.94, 10.33], [5.08, 2.17, 12.39], [6.32, 2.94, 14.44], [5.05, 3.66, 16.52], [5.05, 2.2, 18.58], [6.32, 2.92, 20.64], [5.05, 3.65, 22.71], [5.06, -0.73, 2.06], [6.32, -1.46, 4.13], [5.05, -2.18, 6.18], [5.06, -0.72, 8.24], [6.27, -1.43, 10.38], [4.44, -0.72, 12.39], [6.27, -1.43, 14.39], [5.06, -0.72, 16.53], [5.05, -2.18, 18.59], [6.32, -1.45, 20.64], [5.06, -0.73, 22.71], [6.32, 1.46, 2.06], [7.58, 0.73, 4.12], [6.32, 0.01, 6.19], [6.32, 1.48, 8.26], [7.61, 0.76, 10.3], [6.54, 0.12, 12.39], [7.61, 0.76, 14.48], [6.32, 1.48, 16.52], [6.32, 0.01, 18.58], [7.58, 0.73, 20.65], [6.32, 1.46, 22.71], [7.58, 3.65, 2.06], [8.85, 2.92, 4.12], [7.58, 2.2, 6.18], [7.58, 3.66, 8.24], [8.84, 2.9, 10.24], [7.63, 2.26, 12.39], [8.84, 2.9, 14.54], [7.58, 3.66, 16.53], [7.58, 2.2, 18.59], [8.85, 2.92, 20.66], [7.58, 3.65, 22.71], [7.58, -0.73, 2.07], [8.85, -1.46, 4.12], [7.58, -2.18, 6.19], [7.57, -0.72, 8.26], [8.82, -1.46, 10.32], [7.52, -2.15, 12.39], [8.81, -1.46, 14.46], [7.57, -0.72, 16.51], [7.58, -2.18, 18.58], [8.85, -1.46, 20.65], [7.58, -0.73, 22.71], [8.85, 1.46, 2.06], [10.11, 0.73, 4.12], [8.84, -0.0, 6.18], [8.85, 1.45, 8.22], [10.13, 0.72, 10.29], [8.91, 0.0, 12.39], [10.13, 0.72, 14.48], [8.85, 1.45, 16.56], [8.84, -0.0, 18.59], [10.11, 0.73, 20.65], [8.85, 1.46, 22.71], [10.11, 3.65, 2.06], [11.38, 2.92, 4.12], [10.11, 2.19, 6.17], [10.1, 3.65, 8.2], [11.36, 2.88, 10.21], [10.19, 2.07, 12.39], [11.36, 2.88, 14.56], [10.1, 3.65, 16.57], [10.11, 2.19, 18.61], [11.38, 2.92, 20.66], [10.11, 3.65, 22.71], [10.11, -0.73, 2.06], [11.38, -1.46, 4.12], [10.11, -2.19, 6.18], [10.1, -0.74, 8.24], [11.38, -1.46, 10.31], [10.15, -2.1, 12.39], [11.38, -1.46, 14.46], [10.1, -0.74, 16.53], [10.11, -2.19, 18.59], [11.37, -1.46, 20.65], [10.11, -0.73, 22.71], [11.38, 1.46, 2.06], [12.64, 0.73, 4.13], [11.37, -0.0, 6.18], [11.37, 1.44, 8.22], [12.64, 0.76, 10.34], [11.43, -0.01, 12.39], [12.64, 0.76, 14.43], [11.37, 1.44, 16.56], [11.37, -0.0, 18.6], [12.64, 0.73, 20.65], [11.37, 1.46, 22.71], [13.9, 1.46, 2.06], [15.16, 0.74, 4.12], [13.9, 0.01, 6.19], [13.89, 1.48, 8.26], [15.12, 0.76, 10.3], [13.89, 0.05, 12.39], [15.12, 0.76, 14.48], [13.88, 1.49, 16.52], [13.9, 0.01, 18.58], [15.16, 0.74, 20.65], [13.9, 1.46, 22.71], [1.93, -0.02, 12.39]]}, "run_times": ["search for forms and paths on the learned potential PET-MAD, 13 runs (107 to 144 atoms): 2 to 2,142 s each on 8 vCPUs (AMD EPYC, Intel Xeon).", "search for forms and paths on the learned potential PET-MAD, 2 runs (143 to 145 atoms): 627 to 2,623 s each on 16 vCPUs (AMD EPYC).", "r²SCAN relaxations of forms, paths and saddles in the DFT code, 16 runs (107 to 144 atoms): 131 to 1,085 s each on 8 vCPUs (AMD EPYC, Intel Xeon).", "r²SCAN single point, with a search for lower electronic states, in the DFT code, 13 runs (107 to 144 atoms): 32 to 62 s each on one H100.", "PBEsol stresses of the perfect crystal, for its lattice, in the DFT code (1 atoms): 4 s on 16 vCPUs (AMD EPYC).", "PBEsol single point, with a search for lower electronic states, in the DFT code, 5 runs (143 to 144 atoms): 22 to 30 s each on one H100.", "RPBE stresses of the perfect crystal, for its lattice, in the DFT code (1 atoms): 5 s on 16 vCPUs (AMD EPYC).", "RPBE single point, with a search for lower electronic states, in the DFT code, 5 runs (143 to 144 atoms): 26 to 30 s each on one H100.", "r²SCAN single point, with a search for lower electronic states, in the DFT code, 2 runs (108 to 144 atoms): 371 to 880 s each on 16 vCPUs (AMD EPYC).", "PBEsol single point, with a search for lower electronic states, in the DFT code (144 atoms): 842 s on 16 vCPUs (Intel Xeon).", "RPBE single point, with a search for lower electronic states, in the DFT code (144 atoms): 455 s on 16 vCPUs (AMD EPYC).", "PBEsol single point, with a search for lower electronic states, in the DFT code, 4 runs (107 to 108 atoms): 364 to 733 s each on 8 vCPUs (AMD EPYC, Intel Xeon).", "RPBE single point, with a search for lower electronic states, in the DFT code, 4 runs (107 to 108 atoms): 389 to 1,819 s each on 8 vCPUs (AMD EPYC, AMD EPYC 9755, Intel Xeon)."]}